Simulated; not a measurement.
{"material": "F-43m TiPtGe(100) on I-42m Cu₂CdGeSe₄(001)", "family": "junctions of semiconductors and insulators", "design": {"substrate": "Cu2CdGeSe4", "film": "TiPtGe", "fit": 1}, "method": "One abrupt interface between two stoichiometric slabs in vacuum, at 0 K, with the film strained to the substrate. Indices are on the axes of each space group's standard setting. Each crystal was relaxed beforehand in r²SCAN+rVV10 in VASP. The learned potential PET-MAD ranked its faces and endings, and with D3 chose the arrangement, and but for magnetic metals and some other magnets set the film's thinning and inner displacements and each slab's far face, which DFT holds as they are. r²SCAN+rVV10 in our DFT code (PAW, 480 eV, dipole correction) relaxed up to 6 Å on each side of the interface, and the same atoms of each slab alone, for up to three pairs of endings. The values are those of the pair with the highest work of separation less the cost of its two cuts, which is the potential's less what the bare slabs gain in DFT. Band edges are those of the unstrained bulk crystals in HSE06, plus any spin–orbit shift from r²SCAN in VASP, lined up by the atoms' potentials in each slab's middle, and followed to the interface along any field there.", "check_against_measurements": {"summary": "The valence offsets were compared with published measurements on 103 pairs, whatever face was measured, and the conduction offsets on 40, many of them derived from measured gaps. They were 0.91 and 0.93 eV off (root mean square). Half of the valence offsets were within 0.38 eV, but 19 missed by over 1 eV, and the worst by 3.9 eV. Sorted afterwards, those with a face that is said to be made neutral by a partly filled plane, or with a warning of a field, did no better than predicting no change, and those with a gap of over 6 eV were about 1.2 eV off. The work and the dipole are unchecked. About a fifth of the library was added after this comparison: most of its magnets, ordered alloys and semimetals, every crystal of over 24 atoms, and those with Pr, Nd or a noble gas.", "properties": {"valence offset": {"bar": "missed, with a mean error in a change of 0.92 eV, against a bar of 0.35 and 1.76 for predicting no change", "least_change_taken_as_resolved": "0.95 eV"}, "conduction offset": {"bar": "missed, with a mean error in a change of 0.70 eV, against a bar of 0.35 and 1.42 for predicting no change", "least_change_taken_as_resolved": "0.95 eV"}}}, "warnings": ["Nothing tests how far the two crystals would react in time, or whether this interface could be grown. Other faces, endings or oxygen contents can give very different values."], "caution": "Some of these results are doubtful; see the notes after them.", "substrate": {"formula": "Cu2CdGeSe4", "space_group": "I-42m", "lattice_lengths_A": [5.754, 5.754, 11.037], "face": "(001)", "cells_in_the_ending": 1, "outer_planes_before_relaxing": "Cu, Se₂ at 1.3 Å, CdGe at 2.8 Å (the cut goes through a plane of Cu₂, and leaves it partly filled, with Cu)", "on_the_relaxed_bare_face": "each element's outermost atom lies at a depth of 0.0 Å for Cu, 0.1 Å for Se, 1.5 Å for Cd and 1.6 Å for Ge", "hse06_gap_eV": 0.83, "r2scan_rvv10_gap_without_spin_orbit_coupling_eV": 0.17, "spin_orbit_coupling_included": true, "bare_ionisation_energy_eV": 5.3, "bare_electron_affinity_eV": 4.47}, "film": {"formula": "TiPtGe", "space_group": "F-43m", "lattice_lengths_A": [5.937, 5.937, 5.937], "face": "(100)", "cells_in_the_ending": 2, "outer_planes_before_relaxing": "Pt, Ti₂Ge₂ at 1.5 Å, Pt₂ at 3.0 Å", "on_the_relaxed_bare_face": "each element's outermost atom lies at a depth of 0.0 Å for Pt, 1.2 Å for Ge and 1.3 Å for Ti", "note": "The lattice lengths are the unstrained crystal's, and the bare levels the strained film's.", "hse06_gap_eV": 1.5, "r2scan_rvv10_gap_without_spin_orbit_coupling_eV": 1.1, "spin_orbit_coupling_included": true, "bare_ionisation_energy_eV": 4.79, "bare_electron_affinity_eV": 3.29}, "fit": "2 cells of TiPtGe(100) on 1 of Cu₂CdGeSe₄(001), with [001] along [100], in 33.1 Å² and 80 atoms; the film is strained by −3.1% and −3.1% in the plane and +3.8% along its normal", "values": {"valence_offset_eV": 0.41, "conduction_offset_eV": 1.09, "work_of_separation_J_per_m2": 2.02, "shortest_distance_across_A": 2.5, "interface_dipole_eV": -0.1, "alignment": "staggered (type II), with the lower conduction edge in Cu₂CdGeSe₄ and the higher valence edge in TiPtGe"}, "standard_errors": {}, "definitions": {"valence_offset_eV": "The film's valence edge less the substrate's.", "conduction_offset_eV": "The film's conduction edge less the substrate's.", "work_of_separation_J_per_m2": "The energy to part the interface into two relaxed slabs, with the film still strained.", "shortest_distance_across_A": "The shortest distance between an atom of the substrate and one of the film.", "interface_dipole_eV": "How far joining raises the film's levels against the substrate's, from where a common vacuum level puts them."}, "search": ["the learned potential PET-MAD, with D3's dispersion, relaxed 32 placings, and has a work of separation of 2.07 J/m² for this one", "Cu₂CdGeSe₄ ends, before relaxing and in one cell of its face, in Cu, Se₂ at 1.3 Å, CdGe at 2.8 Å (the cut goes through a plane of Cu₂, and leaves it partly filled, with Cu)", "TiPtGe(100) is made neutral by a partly filled outer plane, and ends, before relaxing and in 2 cells of its face, in Pt, Ti₂Ge₂ at 1.5 Å, Pt₂ at 3.0 Å"], "other_endings": [], "bonding": "shortest distance across 2.50 Å (Ti–Cu, the film's atom first); contacts within 1.17 times their covalent radii and 0.7 Å of both atoms' shortest: Ti–Cu 6.0 per nm² at 2.50 Å, Ge–Cu 6.0 per nm² at 2.51 Å, Pt–Se 6.0 per nm² at 2.55 Å, Ti–Se 6.0 per nm² at 2.84 Å", "structure": {"cell_A": [[5.754, 0.0, 0.0], [0.0, 5.754, 0.0], [0.0, 0.0, 60.48]], "symbols": "Cu Se Se Cd Ge Se Se Cu Cu Se Se Cd Ge Se Se Cu Cu Se Se Cd Ge Se Se Cu Cu Se Se Cd Ge Se Se Cu Pt Ti Ge Ti Ge Pt Pt Ti Ge Ti Ge Pt Pt Ti Ge Ti Ge Pt Pt Ti Ge Ti Ge Pt Pt Ti Ge Ti Ge Pt Pt Ti Ge Ti Ge Pt Pt Ti Ge Ti Ge Pt Pt Ti Ge Ti Ge Pt", "substrate_atoms": 32, "positions_from_the_learned_potential_A": [[2.88, 0.01, 7.65], [1.17, 4.33, 7.7], [4.6, 1.44, 7.7], [2.87, 2.88, 9.15], [5.75, 5.75, 9.23], [4.41, 4.42, 10.71], [1.34, 1.33, 10.71], [5.75, 2.88, 11.96], [2.88, 5.75, 11.96], [4.2, 1.55, 13.23], [1.55, 4.2, 13.23], [0.0, 0.0, 14.72], [2.88, 2.88, 14.72], [1.55, 1.55, 16.22], [4.2, 4.2, 16.22], [2.88, 0.0, 17.48], [0.0, 2.88, 17.48], [1.33, 4.43, 18.75], [4.43, 1.33, 18.75], [2.88, 2.88, 20.24], [0.0, 0.0, 20.24], [4.43, 4.43, 21.74], [1.33, 1.33, 21.74], [0.0, 2.88, 22.99], [2.88, 0.0, 22.98], [4.19, 1.56, 24.26], [1.58, 4.19, 24.26], [0.0, 5.75, 25.62], [2.88, 2.86, 25.81], [1.43, 1.5, 27.29], [4.32, 4.23, 27.27], [5.75, 2.87, 28.62], [0.01, 2.86, 52.83], [1.57, 4.42, 51.63], [4.25, 4.37, 51.7], [4.2, 1.3, 51.63], [1.53, 1.34, 51.7], [0.01, 5.74, 50.09], [2.89, 2.86, 50.1], [1.45, 1.42, 48.59], [4.32, 1.42, 48.56], [4.33, 4.3, 48.59], [1.45, 4.3, 48.56], [0.01, 2.86, 47.05], [2.89, 5.73, 47.05], [1.45, 4.29, 45.51], [4.32, 4.29, 45.51], [4.32, 1.42, 45.51], [1.45, 1.42, 45.51], [0.01, 5.73, 43.97], [2.89, 2.86, 43.97], [1.45, 1.42, 42.43], [4.32, 1.42, 42.43], [4.32, 4.29, 42.43], [1.45, 4.29, 42.43], [0.01, 2.86, 40.89], [2.89, 5.73, 40.89], [1.45, 4.29, 39.35], [4.32, 4.29, 39.35], [4.32, 1.42, 39.35], [1.45, 1.42, 39.35], [0.01, 5.73, 37.81], [2.89, 2.86, 37.81], [1.45, 1.42, 36.27], [4.32, 1.42, 36.27], [4.32, 4.29, 36.27], [1.45, 4.29, 36.27], [0.01, 2.86, 34.73], [2.89, 5.73, 34.73], [1.45, 4.3, 33.21], [4.33, 4.3, 33.2], [4.32, 1.42, 33.21], [1.45, 1.42, 33.2], [0.01, 5.74, 31.67], [2.88, 2.86, 31.67], [1.42, 1.46, 30.13], [4.36, 1.45, 30.13], [4.35, 4.27, 30.14], [1.4, 4.27, 30.13], [2.89, 5.73, 28.75]], "relaxed_positions_A": [[2.88, 0.01, 7.65], [1.17, 4.33, 7.7], [4.6, 1.44, 7.7], [2.87, 2.88, 9.15], [5.75, 5.75, 9.23], [4.41, 4.42, 10.71], [1.34, 1.33, 10.71], [5.75, 2.88, 11.96], [2.88, 5.75, 11.96], [4.2, 1.55, 13.23], [1.55, 4.2, 13.23], [0.0, 0.0, 14.72], [2.88, 2.88, 14.72], [1.55, 1.55, 16.22], [4.2, 4.2, 16.22], [2.88, 0.0, 17.48], [0.0, 2.88, 17.48], [1.33, 4.43, 18.75], [4.43, 1.33, 18.75], [2.88, 2.88, 20.24], [0.0, 0.0, 20.24], [4.43, 4.43, 21.74], [1.33, 1.33, 21.74], [-0.0, 2.88, 22.99], [2.88, 0.0, 22.98], [4.18, 1.56, 24.25], [1.58, 4.19, 24.25], [-0.0, 5.75, 25.59], [2.88, 2.87, 25.86], [1.4, 1.44, 27.32], [4.36, 4.28, 27.32], [5.76, 2.86, 28.63], [0.01, 2.86, 52.89], [1.57, 4.42, 51.69], [4.24, 4.38, 51.76], [4.2, 1.3, 51.69], [1.52, 1.34, 51.76], [0.01, 5.74, 50.15], [2.88, 2.86, 50.15], [1.45, 1.42, 48.65], [4.32, 1.42, 48.62], [4.32, 4.3, 48.65], [1.45, 4.3, 48.62], [0.01, 2.86, 47.11], [2.88, 5.74, 47.11], [1.44, 4.3, 45.57], [4.32, 4.3, 45.57], [4.32, 1.42, 45.57], [1.44, 1.42, 45.57], [0.01, 5.74, 44.03], [2.88, 2.86, 44.03], [1.44, 1.42, 42.49], [4.32, 1.42, 42.49], [4.32, 4.3, 42.49], [1.44, 4.3, 42.49], [0.01, 2.86, 40.95], [2.88, 5.74, 40.95], [1.44, 4.3, 39.41], [4.32, 4.3, 39.41], [4.32, 1.42, 39.41], [1.44, 1.42, 39.41], [0.01, 5.74, 37.87], [2.88, 2.86, 37.87], [1.44, 1.42, 36.33], [4.32, 1.42, 36.33], [4.32, 4.3, 36.33], [1.44, 4.3, 36.33], [0.01, 2.86, 34.79], [2.88, 5.74, 34.79], [1.44, 4.3, 33.25], [4.32, 4.3, 33.25], [4.32, 1.43, 33.25], [1.44, 1.42, 33.25], [0.01, 5.74, 31.72], [2.88, 2.86, 31.72], [1.41, 1.47, 30.15], [4.36, 1.46, 30.16], [4.35, 4.26, 30.15], [1.41, 4.27, 30.16], [2.88, 5.74, 28.8]], "largest_force_eV_per_A": 0.029}, "notes_on_the_results": {"known_limit": "Our DFT code often warns that a k-mesh, which is shifted off Γ, lacks the crystal's symmetry. For 107 bulk crystals with that warning, the HSE06 gaps were within 0.1 eV of VASP's. Its effect on the slabs is untested. ", "warnings": ["Cu₂CdGeSe₄'s bare levels, and so the dipole, are those of its partly filled plane, and may be far from a real surface's. So may the line-up, where the crystals hardly bond.", "Alone, the slab of TiPtGe has states deep in its gap, as a face that isn't fully reconstructed does. Its bare levels, the dipole and the work may therefore be far from a real surface's, and so may the line-up where the crystals hardly bond."]}, "run_times": ["structure search with the learned potential PET-MAD and D3 (80 atoms): 204 s on 16 vCPUs (AMD EPYC).", "r²SCAN+rVV10 potentials and edges of a bulk crystal in our DFT code, 2 runs (3 to 8 atoms): 5 to 15 s each on 16 vCPUs (AMD EPYC).", "HSE06 band edges of a bulk crystal in our DFT code, 2 runs (3 to 8 atoms): 8 to 19 s each on 16 vCPUs (AMD EPYC).", "r²SCAN+rVV10 relaxation of a slab in our DFT code, 3 runs (32 to 80 atoms): 45 to 505 s each on 16 vCPUs (AMD EPYC, Intel Xeon).", "r²SCAN+rVV10 single point of a slab in our DFT code, 3 runs (32 to 80 atoms): 31 to 184 s each on 16 vCPUs (AMD EPYC, Intel Xeon)."]}